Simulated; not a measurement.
{"material": "F-43m AlP(110) on F-43m HfPdSn(110)", "family": "junctions of semiconductors and insulators", "design": {"substrate": "HfPdSn", "film": "AlP", "fit": 1}, "method": "One abrupt interface between two stoichiometric slabs in vacuum, at 0 K, with the film strained to the substrate. Indices are on the axes of each space group's standard setting. Each crystal was relaxed beforehand in r²SCAN+rVV10 in VASP. The learned potential PET-MAD ranked its faces and endings, and with D3 chose the arrangement, and but for magnetic metals and some other magnets set the film's thinning and inner displacements and each slab's far face, which DFT holds as they are. r²SCAN+rVV10 in our DFT code (PAW, 480 eV, dipole correction) relaxed up to 6 Å on each side of the interface, and the same atoms of each slab alone, for up to three pairs of endings. The values are those of the pair with the highest work of separation less the cost of its two cuts, which is the potential's less what the bare slabs gain in DFT. Band edges are those of the unstrained bulk crystals in HSE06, plus any spin–orbit shift from r²SCAN in VASP, lined up by the atoms' potentials in each slab's middle, and followed to the interface along any field there.", "check_against_measurements": {"summary": "The valence offsets were compared with published measurements on 103 pairs, whatever face was measured, and the conduction offsets on 40, many of them derived from measured gaps. They were 0.91 and 0.93 eV off (root mean square). Half of the valence offsets were within 0.38 eV, but 19 missed by over 1 eV, and the worst by 3.9 eV. Sorted afterwards, those with a face that is said to be made neutral by a partly filled plane, or with a warning of a field, did no better than predicting no change, and those with a gap of over 6 eV were about 1.2 eV off. The work and the dipole are unchecked. About a fifth of the library was added after this comparison: most of its magnets, ordered alloys and semimetals, every crystal of over 24 atoms, and those with Pr, Nd or a noble gas.", "properties": {"valence offset": {"bar": "missed, with a mean error in a change of 0.92 eV, against a bar of 0.35 and 1.76 for predicting no change", "least_change_taken_as_resolved": "0.95 eV"}, "conduction offset": {"bar": "missed, with a mean error in a change of 0.70 eV, against a bar of 0.35 and 1.42 for predicting no change", "least_change_taken_as_resolved": "0.95 eV"}}}, "known_limit": "Our DFT code often warns that a k-mesh, which is shifted off Γ, lacks the crystal's symmetry. For 107 bulk crystals with that warning, the HSE06 gaps were within 0.1 eV of VASP's. Its effect on the slabs is untested.", "warnings": ["Nothing tests how far the two crystals would react in time, or whether this interface could be grown. Other faces, endings or oxygen contents can give very different values."], "caution": "Some of these results are doubtful; see the notes after them.", "substrate": {"formula": "HfPdSn", "space_group": "F-43m", "lattice_lengths_A": [6.301, 6.301, 6.301], "face": "(110)", "cells_in_the_ending": 1, "outer_planes_before_relaxing": "HfPdSn, HfPdSn at 2.2 Å", "on_the_relaxed_bare_face": "each element's outermost atom lies at a depth of 0.0 Å for Sn, 0.3 Å for Pd and 0.3 Å for Hf", "hse06_gap_eV": 0.58, "r2scan_rvv10_gap_without_spin_orbit_coupling_eV": 0.48, "spin_orbit_coupling_included": true, "bare_ionisation_energy_eV": 4.67, "bare_electron_affinity_eV": 4.09}, "film": {"formula": "AlP", "space_group": "F-43m", "lattice_lengths_A": [5.464, 5.464, 5.464], "face": "(110)", "cells_in_the_ending": 1, "outer_planes_before_relaxing": "AlP, AlP at 1.9 Å", "on_the_relaxed_bare_face": "each element's outermost atom lies at a depth of 0.0 Å for P and 0.6 Å for Al", "note": "The lattice lengths are the unstrained crystal's, and the bare levels the strained film's.", "hse06_gap_eV": 2.27, "r2scan_rvv10_gap_without_spin_orbit_coupling_eV": 1.86, "spin_orbit_coupling_included": false, "bare_ionisation_energy_eV": 6.28, "bare_electron_affinity_eV": 4.01}, "fit": "4 cells of AlP(110) on 3 of HfPdSn(110), with [1-10] along [1-1-2], in 84.2 Å² and 170 atoms; the film is strained by −0.1% and −0.1% in the plane and +0.2% along its normal", "values": {"valence_offset_eV": -1.31, "conduction_offset_eV": 0.38, "work_of_separation_J_per_m2": 1.87, "shortest_distance_across_A": 2.46, "interface_dipole_eV": 0.3, "alignment": "straddling (type I), with the lower conduction edge in HfPdSn and the higher valence edge in HfPdSn"}, "standard_errors": {}, "definitions": {"valence_offset_eV": "The film's valence edge less the substrate's.", "conduction_offset_eV": "The film's conduction edge less the substrate's.", "work_of_separation_J_per_m2": "The energy to part the interface into two relaxed slabs, with the film still strained.", "shortest_distance_across_A": "The shortest distance between an atom of the substrate and one of the film.", "interface_dipole_eV": "How far joining raises the film's levels against the substrate's, from where a common vacuum level puts them."}, "search": ["the learned potential PET-MAD, with D3's dispersion, relaxed 32 placings, and has a work of separation of 1.81 J/m² for this one", "HfPdSn ends, before relaxing and in one cell of its face, in HfPdSn, HfPdSn at 2.2 Å", "AlP ends, before relaxing and in one cell of its face, in AlP, AlP at 1.9 Å"], "other_endings": [], "bonding": "shortest distance across 2.46 Å (Al–Pd, the film's atom first); contacts within 1.17 times their covalent radii and 0.7 Å of both atoms' shortest: Al–Pd 2.4 per nm² at 2.46–2.48 Å, P–Pd 2.4 per nm² at 2.48–2.54 Å, P–Hf 4.7 per nm² at 2.59–2.89 Å, P–Sn 1.2 per nm² at 2.70 Å, Al–Sn 4.7 per nm² at 2.87–2.97 Å, Al–Hf 3.6 per nm² at 2.90–3.00 Å", "structure": {"cell_A": [[4.456, 6.301, 0.0], [-8.911, 6.301, 0.0], [0.0, 0.0, 53.76]], "symbols": "Hf Pd Sn Hf Pd Sn Hf Pd Sn Hf Pd Sn Hf Pd Sn Hf Pd Sn Hf Pd Sn Hf Pd Sn Hf Pd Sn Hf Pd Sn Hf Pd Sn Hf Pd Sn Hf Pd Sn Hf Pd Sn Hf Pd Sn Hf Pd Sn Hf Pd Sn Hf Pd Sn Hf Pd Sn Hf Pd Sn Hf Pd Sn Hf Pd Sn Hf Pd Sn Hf Pd Sn Hf Pd Sn Hf Pd Sn Hf Pd Sn Hf Pd Sn Hf Pd Sn Hf Pd Sn Al P Al P Al P Al P Al P Al P Al P Al P Al P Al P Al P Al P Al P Al P Al P Al P Al P Al P Al P Al P Al P Al P Al P Al P Al P Al P Al P Al P Al P Al P Al P Al P Al P Al P Al P Al P Al P Al P Al P Al P", "substrate_atoms": 90, "positions_from_the_learned_potential_A": [[-2.22, 9.42, 7.2], [0.0, 7.85, 7.17], [-2.23, 6.2, 6.89], [-4.45, 6.3, 9.27], [-6.68, 4.73, 9.35], [-4.46, 9.46, 9.32], [-2.23, 9.45, 11.55], [-4.46, 7.88, 11.55], [-2.23, 6.3, 11.55], [-0.0, 6.3, 13.78], [-2.23, 11.03, 13.78], [-4.46, 9.45, 13.78], [-2.23, 9.45, 16.01], [-4.46, 7.88, 16.01], [-2.23, 6.3, 16.01], [-4.46, 6.3, 18.23], [-2.23, 11.03, 18.23], [-0.0, 9.45, 18.23], [-2.23, 9.45, 20.46], [-0.0, 7.88, 20.46], [-2.23, 6.3, 20.46], [-4.44, 6.28, 22.68], [-2.23, 11.02, 22.68], [-4.46, 9.44, 22.69], [-2.21, 9.43, 24.88], [-4.46, 7.78, 24.89], [-2.18, 6.29, 25.02], [-4.56, 6.34, 27.21], [-6.77, 4.81, 27.11], [-4.46, 9.49, 26.89], [-6.68, 9.42, 7.2], [-4.45, 7.85, 7.17], [-6.68, 6.2, 6.89], [-8.91, 6.3, 9.27], [2.23, 4.73, 9.35], [-0.0, 3.16, 9.32], [2.23, 3.15, 11.55], [-0.0, 1.58, 11.55], [-6.68, 6.3, 11.55], [-4.46, 6.3, 13.78], [2.23, 4.73, 13.78], [-0.0, 3.15, 13.78], [2.23, 3.15, 16.01], [-0.0, 1.58, 16.01], [-6.68, 6.3, 16.01], [0.0, 0.0, 18.23], [2.23, 4.73, 18.23], [-4.46, 9.45, 18.23], [-6.68, 9.45, 20.46], [-4.46, 7.88, 20.46], [-6.68, 6.3, 20.46], [-4.45, 12.59, 22.66], [2.22, 4.73, 22.65], [-0.02, 3.17, 22.66], [2.2, 3.12, 24.82], [-0.02, 1.58, 24.84], [-6.72, 6.29, 24.9], [-0.08, 0.06, 27.12], [2.26, 4.74, 27.03], [0.08, 3.1, 27.14], [-2.22, 3.12, 7.2], [0.0, 1.55, 7.17], [2.23, 6.2, 6.89], [0.0, 6.3, 9.27], [-2.23, 4.73, 9.35], [-4.46, 3.16, 9.32], [-2.23, 3.15, 11.55], [-0.0, 7.88, 11.55], [2.23, 6.3, 11.55], [-4.46, 12.6, 13.78], [-2.23, 4.73, 13.78], [-0.0, 9.45, 13.78], [-2.23, 3.15, 16.01], [-0.0, 7.88, 16.01], [2.23, 6.3, 16.01], [-0.0, 6.3, 18.23], [-2.23, 4.73, 18.23], [-0.0, 3.15, 18.23], [-2.23, 3.15, 20.46], [-0.0, 1.58, 20.46], [2.23, 6.3, 20.46], [-0.01, 6.32, 22.71], [-2.23, 4.74, 22.72], [-4.44, 3.15, 22.7], [-2.21, 3.18, 24.98], [0.02, 7.9, 24.94], [2.22, 6.32, 24.86], [0.29, 6.41, 27.35], [-2.21, 4.8, 27.24], [-0.18, 9.51, 27.15], [0.51, 4.26, 46.26], [0.3, 2.05, 46.87], [-7.62, 7.65, 44.84], [-0.94, 5.29, 44.75], [0.19, 4.49, 42.81], [0.2, 2.12, 42.85], [-7.62, 7.65, 40.9], [-0.94, 5.28, 40.9], [0.17, 4.5, 38.96], [0.18, 2.13, 38.96], [-7.62, 7.65, 37.03], [-0.94, 5.28, 37.03], [0.17, 4.5, 35.09], [0.18, 2.13, 35.09], [-7.6, 7.7, 33.18], [-0.98, 5.33, 33.16], [0.11, 4.56, 31.23], [0.2, 2.21, 31.26], [-7.64, 7.93, 29.25], [-1.08, 5.53, 29.35], [-3.94, 7.42, 46.26], [-4.16, 5.2, 46.87], [-3.17, 4.5, 44.84], [-5.39, 8.44, 44.75], [-4.27, 7.64, 42.81], [-4.26, 5.27, 42.85], [-3.17, 4.5, 40.9], [-5.39, 8.44, 40.9], [-4.28, 7.65, 38.96], [-4.28, 5.28, 38.96], [-3.17, 4.5, 37.03], [-5.39, 8.44, 37.03], [-4.28, 7.65, 35.09], [-4.28, 5.28, 35.09], [-3.19, 4.49, 33.16], [-5.34, 8.36, 33.11], [-4.2, 7.57, 31.16], [-4.29, 5.2, 31.14], [-3.09, 4.05, 29.42], [-5.23, 8.23, 29.11], [2.74, 7.42, 46.26], [2.53, 5.2, 46.87], [-5.39, 10.8, 44.84], [1.29, 8.44, 44.75], [2.42, 7.64, 42.81], [2.42, 5.27, 42.85], [-5.4, 10.8, 40.9], [1.29, 8.44, 40.9], [2.4, 7.65, 38.96], [2.4, 5.28, 38.96], [-5.4, 10.8, 37.03], [1.29, 8.44, 37.03], [2.4, 7.65, 35.09], [2.4, 5.28, 35.09], [-5.36, 10.71, 33.23], [1.31, 8.42, 33.16], [2.53, 7.47, 31.37], [2.39, 5.13, 31.35], [-5.61, 10.83, 29.28], [1.57, 7.98, 29.36], [-1.72, 10.57, 46.26], [-1.93, 8.35, 46.87], [-0.94, 7.65, 44.84], [-3.16, 11.59, 44.75], [-2.04, 10.79, 42.81], [-2.03, 8.42, 42.85], [-0.94, 7.65, 40.9], [-3.17, 11.59, 40.9], [-2.05, 10.8, 38.96], [-2.05, 8.44, 38.96], [-0.94, 7.65, 37.03], [-3.17, 11.59, 37.03], [-2.05, 10.8, 35.09], [-2.05, 8.44, 35.09], [-0.94, 7.69, 33.18], [-3.19, 11.64, 33.18], [-2.14, 10.96, 31.2], [-2.1, 8.61, 31.28], [-0.76, 7.9, 29.54], [-7.72, 5.5, 29.25]], "relaxed_positions_A": [[-2.22, 9.42, 7.2], [0.0, 7.85, 7.17], [-2.23, 6.2, 6.89], [-4.45, 6.3, 9.27], [-6.68, 4.73, 9.35], [-4.46, 9.46, 9.32], [-2.23, 9.45, 11.55], [-4.46, 7.88, 11.55], [-2.23, 6.3, 11.55], [0.0, 6.3, 13.78], [-2.23, 11.03, 13.78], [-4.46, 9.45, 13.78], [-2.23, 9.45, 16.01], [-4.46, 7.88, 16.01], [-2.23, 6.3, 16.01], [-4.46, 6.3, 18.23], [-2.23, 11.03, 18.23], [0.0, 9.45, 18.23], [-2.23, 9.45, 20.46], [0.0, 7.88, 20.46], [-2.23, 6.3, 20.46], [-4.45, 6.28, 22.68], [-2.22, 11.01, 22.67], [-4.46, 9.44, 22.69], [-2.21, 9.44, 24.88], [-4.46, 7.79, 24.9], [-2.18, 6.3, 25.02], [-4.57, 6.34, 27.2], [-6.76, 4.84, 27.09], [-4.45, 9.52, 26.89], [-6.68, 9.42, 7.2], [-4.45, 7.85, 7.17], [-6.68, 6.2, 6.89], [-8.91, 6.3, 9.27], [2.23, 4.73, 9.35], [0.0, 3.16, 9.32], [2.23, 3.15, 11.55], [0.0, 1.58, 11.55], [-6.68, 6.3, 11.55], [-4.46, 6.3, 13.78], [2.23, 4.73, 13.78], [0.0, 3.15, 13.78], [2.23, 3.15, 16.01], [0.0, 1.58, 16.01], [-6.68, 6.3, 16.01], [0.0, 0.0, 18.23], [2.23, 4.73, 18.23], [-4.46, 9.45, 18.23], [-6.68, 9.45, 20.46], [-4.46, 7.88, 20.46], [-6.68, 6.3, 20.46], [-4.46, 12.6, 22.67], [2.22, 4.72, 22.66], [-0.03, 3.16, 22.67], [2.19, 3.12, 24.84], [-0.03, 1.58, 24.87], [-6.72, 6.3, 24.88], [-0.08, 0.06, 27.12], [2.27, 4.74, 27.03], [0.08, 3.12, 27.15], [-2.22, 3.12, 7.2], [0.0, 1.55, 7.17], [2.23, 6.2, 6.89], [0.0, 6.3, 9.27], [-2.23, 4.73, 9.35], [-4.46, 3.16, 9.32], [-2.23, 3.15, 11.55], [0.0, 7.88, 11.55], [2.23, 6.3, 11.55], [-4.46, 12.6, 13.78], [-2.23, 4.73, 13.78], [0.0, 9.45, 13.78], [-2.23, 3.15, 16.01], [0.0, 7.88, 16.01], [2.23, 6.3, 16.01], [0.0, 6.3, 18.23], [-2.23, 4.73, 18.23], [0.0, 3.15, 18.23], [-2.23, 3.15, 20.46], [0.0, 1.58, 20.46], [2.23, 6.3, 20.46], [-0.01, 6.32, 22.72], [-2.23, 4.74, 22.73], [-4.43, 3.14, 22.71], [-2.21, 3.18, 25.01], [0.03, 7.9, 24.96], [2.22, 6.32, 24.86], [0.3, 6.38, 27.36], [-2.24, 4.79, 27.25], [-0.23, 9.47, 27.18], [0.52, 4.27, 46.3], [0.31, 2.06, 46.91], [-7.61, 7.66, 44.89], [-0.92, 5.3, 44.79], [0.2, 4.5, 42.85], [0.21, 2.13, 42.89], [-7.61, 7.66, 40.94], [-0.93, 5.29, 40.94], [0.19, 4.51, 39.01], [0.19, 2.14, 39.01], [-7.61, 7.66, 37.07], [-0.93, 5.29, 37.07], [0.19, 4.51, 35.14], [0.19, 2.14, 35.14], [-7.58, 7.7, 33.21], [-0.96, 5.33, 33.2], [0.11, 4.58, 31.23], [0.22, 2.22, 31.3], [-7.64, 7.9, 29.28], [-1.1, 5.57, 29.38], [-3.93, 7.42, 46.3], [-4.15, 5.21, 46.91], [-3.15, 4.51, 44.89], [-5.38, 8.45, 44.79], [-4.26, 7.65, 42.85], [-4.25, 5.28, 42.89], [-3.16, 4.51, 40.94], [-5.38, 8.44, 40.94], [-4.27, 7.66, 39.01], [-4.27, 5.29, 39.01], [-3.16, 4.51, 37.07], [-5.38, 8.44, 37.07], [-4.27, 7.66, 35.14], [-4.27, 5.29, 35.14], [-3.18, 4.49, 33.19], [-5.32, 8.36, 33.15], [-4.2, 7.57, 31.18], [-4.29, 5.2, 31.19], [-3.1, 4.07, 29.43], [-5.24, 8.23, 29.13], [2.75, 7.42, 46.3], [2.54, 5.21, 46.91], [-5.38, 10.81, 44.89], [1.3, 8.45, 44.79], [2.43, 7.65, 42.85], [2.44, 5.28, 42.89], [-5.38, 10.81, 40.94], [1.3, 8.44, 40.94], [2.41, 7.66, 39.01], [2.42, 5.29, 39.01], [-5.38, 10.81, 37.07], [1.3, 8.44, 37.07], [2.41, 7.66, 35.14], [2.42, 5.29, 35.14], [-5.36, 10.72, 33.25], [1.33, 8.42, 33.2], [2.54, 7.48, 31.38], [2.4, 5.13, 31.36], [-5.6, 10.86, 29.27], [1.57, 8.0, 29.38], [-1.7, 10.57, 46.3], [-1.92, 8.36, 46.91], [-0.93, 7.66, 44.89], [-3.15, 11.6, 44.79], [-2.03, 10.8, 42.85], [-2.02, 8.43, 42.89], [-0.93, 7.66, 40.94], [-3.15, 11.59, 40.94], [-2.04, 10.81, 39.01], [-2.04, 8.44, 39.01], [-0.93, 7.66, 37.07], [-3.15, 11.59, 37.07], [-2.04, 10.81, 35.14], [-2.04, 8.44, 35.14], [-0.93, 7.7, 33.2], [-3.18, 11.65, 33.22], [-2.14, 10.97, 31.23], [-2.09, 8.61, 31.32], [-0.77, 7.94, 29.55], [-7.73, 5.49, 29.28]], "largest_force_eV_per_A": 0.017}, "notes_on_the_results": {"warnings": ["Alone, the slab of HfPdSn has states deep in its gap, as a face that isn't fully reconstructed does. Its bare levels, the dipole and the work may therefore be far from a real surface's, and so may the line-up where the crystals hardly bond."]}, "run_times": ["structure search with the learned potential PET-MAD and D3 (170 atoms): 243 s on 16 vCPUs (AMD EPYC).", "r²SCAN+rVV10 potentials and edges of a bulk crystal in our DFT code, 2 runs (2 to 3 atoms): 12 s each on 16 vCPUs (AMD EPYC, Intel Xeon).", "HSE06 band edges of a bulk crystal in our DFT code, 2 runs (2 to 3 atoms): 4 to 8 s each on 16 vCPUs (AMD EPYC).", "r²SCAN+rVV10 relaxation of a slab in our DFT code, 3 runs (80 to 170 atoms): 50 to 1,620 s each on 16 vCPUs (AMD EPYC, Intel Xeon).", "r²SCAN+rVV10 single point of a slab in our DFT code, 3 runs (80 to 170 atoms): 21 to 401 s each on 16 vCPUs (AMD EPYC, Intel Xeon)."]}